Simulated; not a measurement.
{"material": "P2₁2₁2 Pd₇Se₄(010) on Ia-3 Lu₂O₃(110)", "family": "metals on semiconductors and insulators", "design": {"substrate": "Lu2O3", "film": "Pd7Se4", "fit": 1}, "method": "One abrupt interface between two stoichiometric slabs in vacuum, at 0 K, with the film strained to the substrate. Indices are on the axes of each space group's standard setting. Each crystal was relaxed beforehand in r²SCAN+rVV10 in VASP. The learned potential PET-MAD ranked its faces and endings, and with D3 chose the arrangement, and but for magnetic metals and some other magnets set the film's thinning and inner displacements and each slab's far face, which DFT holds as they are. r²SCAN+rVV10 in our DFT code (PAW, 480 eV, dipole correction) relaxed up to 6 Å on each side of the interface, and the same atoms of each slab alone, for up to three pairs of endings. The values are those of the pair with the highest work of separation less the cost of its two cuts, which is the potential's less what the bare slabs gain in DFT. Band edges are those of the unstrained bulk crystals in HSE06, plus any spin–orbit shift from r²SCAN in VASP, lined up by the atoms' potentials in each slab's middle, and followed to the interface along any field there.", "check_against_measurements": {"summary": "The barriers were compared with published measurements on 249 pairs, whatever face was measured and with a pair's two barriers related by its measured gap, and were 0.45 eV off for electrons and 0.53 for holes (root mean square), with the largest misses on wide gaps. Their differences between two substrates under one metal beat predicting none, though for electrons only narrowly without the gaps of over 5 eV, but those between two metals on one substrate didn't: they were 0.44 eV off against 0.38, though 70% of those measured at 0.2 eV or more had the right sign. The works were compared with those of 62 pairs, mostly from liquid drops on ceramics or glass and then raised by 28% (the median by which the solid metals' calculated surface energies exceed their liquids' measured surface tensions), and were 0.76 J/m² too high on average, most of all on nitrides, SiC and diamond, and their differences were worse than predicting none (1.04 against 0.54 J/m²). The dipole is unchecked. Where two metals' barriers were calculated to differ by 0.65 eV or more, the measured difference was typically a third of that, so a ranking of metals is the calculation's, and may not hold in real contacts. The 25 electron barriers that were calculated at 0.6 eV or less, with 1.5 eV or more for holes, were 0.5 eV too low on average. About a fifth of the library was added after this comparison: most of its magnets, ordered alloys and semimetals, every crystal of over 24 atoms, and those with Pr, Nd or a noble gas. Eleven electron barriers with those metals, seven of them Cr's, were then 0.77 eV off, or 0.43 without Cr on BN, which was 2.2 eV too low. Three more were stopped unfinished.", "properties": {"electron barrier": {"bar": "missed, with an error in a change of substrate of 0.63 eV, against a bar of 0.40 and 1.31 for predicting no change", "least_change_taken_as_resolved": "0.65 eV"}, "hole barrier": {"bar": "missed, with an error in a change of substrate of 0.80 eV, against a bar of 0.40 and 1.71 for predicting no change", "least_change_taken_as_resolved": "0.8 eV"}}, "failed": {"a barrier's change between two metals on one substrate": "an error of 0.44 eV, against a bar of 0.40 and 0.38 for predicting no change", "work of separation": "an error in a change of 1.04 J/m², against a bar of 0.45 and 0.54 for predicting no change"}}, "warnings": ["The 4f electrons of Lu are held in the core, as for a trivalent atom, by pslibrary's PAW files with an added f projector that was set by agreement with VASP.", "Only those faces of Lu₂O₃ that have small cells were tried, so it may have one of lower energy.", "Nothing tests how far the two crystals would react in time, or whether this interface could be grown. Other faces, endings or oxygen contents can give very different values."], "caution": "Some of these results are doubtful; see the notes after them.", "substrate": {"formula": "Lu2O3", "space_group": "Ia-3", "face": "(110)", "cells_in_the_ending": 1, "outer_planes_before_relaxing": "Lu₃O₃, LuO₃ at 0.4 Å, LuO₃ at 1.8 Å, Lu₃O₂ at 2.2 Å", "on_the_relaxed_bare_face": "each element's outermost atom lies at a depth of 0.0 Å for O and 0.1 Å for Lu", "hse06_gap_eV": 5.72, "r2scan_rvv10_gap_without_spin_orbit_coupling_eV": 4.64, "spin_orbit_coupling_included": true, "bare_ionisation_energy_eV": 6.0, "bare_electron_affinity_eV": 0.29}, "film": {"formula": "Pd7Se4", "space_group": "P2_12_12", "face": "(010)", "cells_in_the_ending": 1, "outer_planes_before_relaxing": "Pd, Pd at 0.5 Å, PdSe₂ at 1.4 Å, Pd at 2.2 Å", "on_the_relaxed_bare_face": "each element's outermost atom lies at a depth of 0.0 Å for Pd and 0.8 Å for Se", "note": "The lattice lengths are the unstrained crystal's, and the bare levels the strained film's.", "bare_work_function_eV": 4.69}, "fit": "2 cells of Pd₇Se₄(010) on 1 of Lu₂O₃(110), with [101] along [1-1-1], in 74.1 Å² and 166 atoms; the film is strained by +3.6% and −3.7% in the plane and +0.6% along its normal", "values": {"electron_barrier_eV": 2.95, "hole_barrier_eV": 2.77, "work_of_separation_J_per_m2": 1.55, "shortest_distance_across_A": 2.06, "interface_dipole_eV": 1.45}, "standard_errors": {"work_of_separation_J_per_m2": 0.02, "electron_barrier_eV": 0.07, "hole_barrier_eV": 0.07, "interface_dipole_eV": 0.18, "shortest_distance_across_A": 0.01}, "definitions": {"electron_barrier_eV": "The substrate's conduction edge less the Fermi level.", "hole_barrier_eV": "The Fermi level less the substrate's valence edge.", "work_of_separation_J_per_m2": "The energy to part the interface into two relaxed slabs, with the film still strained.", "shortest_distance_across_A": "The shortest distance between an atom of the substrate and one of the film.", "interface_dipole_eV": "How far joining raises the film's levels against the substrate's, from where a common vacuum level puts them.", "standard_errors": "Rough allowances for tied endings, a field in a slab, charge in r²SCAN's bands or a semimetal's gap on the k-mesh. They aren't statistical, and leave out the method's own error."}, "search": ["the learned potential PET-MAD, with D3's dispersion, relaxed 128 placings of 4 pairs of endings, and has a work of separation of 1.59 J/m² for this one", "Lu₂O₃ ends, before relaxing and in one cell of its face, in Lu₃O₃, LuO₃ at 0.4 Å, LuO₃ at 1.8 Å, Lu₃O₂ at 2.2 Å", "Pd₇Se₄ ends, before relaxing and in one cell of its face, in Pd, Pd at 0.5 Å, PdSe₂ at 1.4 Å, Pd at 2.2 Å", "Pd₇Se₄ is chiral, and the search may have laid it in either hand"], "other_endings": ["in the same DFT with Lu₂O₃ ending in LuO₃, Lu₃O₂ at 0.4 Å, O at 0.6 Å, Lu₃O₃ at 2.0 Å, which ranks 0.05 J/m² behind: electron barrier 3.09 eV, hole barrier 2.63 eV, dipole +1.10 eV and work of separation 1.51 J/m², with a bare ionisation energy of 6.21 eV for Lu₂O₃ and Pd–O nearest across (its joined cell's furthest atom, of Pd, moved 0.41 Å)", "in the same DFT with Lu₂O₃ ending in LuO₃, Lu₃O₂ at 0.4 Å, O at 0.6 Å, Lu₃O₃ at 2.0 Å and Pd₇Se₄ ending in PdSe, PdSe at 0.6 Å, Pd at 1.5 Å, Pd at 2.0 Å, which ranks 0.32 J/m² behind: electron barrier 3.39 eV, hole barrier 2.33 eV, dipole +1.36 eV and work of separation 1.23 J/m², with a bare ionisation energy of 6.21 eV for Lu₂O₃, a bare work function of 5.25 eV for Pd₇Se₄ and Pd–O nearest across (its joined cell's furthest atom, of O, moved 0.26 Å)", "another pair of endings ties with the first, in this ranking or in the potential's alone, so its values could have come first"], "bonding": "shortest distance across 2.06 Å (Pd–O, the film's atom first); contacts within 1.17 times their covalent radii and 0.7 Å of both atoms' shortest: Pd–O 6.7 per nm² at 2.06–2.27 Å, Se–Lu 5.4 per nm² at 2.81–2.99 Å, Pd–Lu 1.3 per nm² at 2.94 Å", "structure": {"cell_A": [[8.868, 0.0, 0.0], [-2.956, 8.36, 0.0], [0.0, 0.0, 46.08]], "symbols": "O Lu O O Lu Lu O O Lu O Lu O O O Lu Lu O O O Lu O Lu O O Lu Lu O O Lu O Lu O O O Lu Lu O O O Lu O Lu O O Lu Lu O O Lu O Lu O O O Lu Lu O O O Lu O Lu O O Lu Lu O O Lu O Lu O O O Lu Lu O O O Lu O Lu O O Lu Lu O O Lu O Lu O O O Lu Lu O O O Lu Se Pd Pd Se Pd Pd Pd Se Se Pd Pd Se Pd Pd Se Pd Pd Pd Se Se Pd Pd Se Pd Pd Se Pd Pd Pd Se Se Pd Pd Se Pd Pd Se Pd Pd Pd Se Se Pd Pd Se Pd Pd Se Pd Pd Pd Se Se Pd Pd Se Pd Pd Se Pd Pd Pd Se Se Pd Pd", "substrate_atoms": 100, "positions_from_the_learned_potential_A": [[0.83, 4.13, 6.61], [4.18, 0.21, 6.84], [3.72, 2.29, 6.69], [6.44, 5.72, 6.83], [1.49, 2.15, 7.02], [4.46, 6.32, 7.05], [2.37, 6.75, 6.85], [8.2, 1.87, 7.2], [-1.2, 4.03, 7.19], [2.19, 0.01, 7.23], [1.67, 5.17, 8.28], [5.08, 7.59, 8.56], [5.08, 0.77, 8.62], [3.91, 5.05, 8.59], [4.25, 2.89, 8.7], [-1.66, 7.02, 8.61], [6.37, 3.28, 8.86], [2.0, 3.0, 8.89], [-0.44, 5.22, 8.85], [7.23, 1.23, 8.96], [-0.72, 8.26, 10.21], [4.23, 6.41, 10.34], [1.97, 6.21, 10.29], [-0.43, 2.23, 10.49], [-1.47, 4.19, 10.56], [1.47, 8.36, 10.57], [6.36, 6.13, 10.63], [3.94, 2.16, 10.79], [1.69, 1.96, 10.78], [6.63, 0.07, 10.9], [-1.28, 7.18, 12.14], [6.36, 3.13, 12.22], [3.93, 5.41, 12.23], [-0.45, 5.08, 12.3], [1.67, 5.5, 12.38], [7.59, 1.32, 12.38], [1.98, 3.36, 12.46], [0.83, 7.59, 12.54], [0.83, 0.77, 12.55], [4.24, 3.27, 12.62], [3.79, 8.36, 13.87], [7.19, 4.32, 13.95], [-2.25, 6.5, 13.96], [3.66, 1.77, 14.11], [4.43, 6.27, 14.19], [1.48, 2.09, 14.19], [-0.7, 2.41, 14.28], [2.25, 6.04, 14.43], [1.67, 8.22, 14.43], [5.08, 4.18, 14.51], [7.59, 0.91, 15.76], [2.12, 3.41, 15.84], [-0.83, 4.95, 15.85], [0.97, 0.82, 15.92], [-1.67, 7.04, 16.0], [4.24, 2.86, 16.0], [0.45, 7.46, 16.08], [4.94, 7.13, 16.16], [5.46, 1.05, 16.17], [1.28, 5.36, 16.24], [5.21, 4.09, 17.49], [1.28, 2.23, 17.57], [7.9, 2.05, 17.58], [2.51, 6.41, 17.73], [4.43, -0.0, 17.81], [-1.48, 4.18, 17.81], [3.4, 1.95, 17.9], [-1.98, 6.31, 18.05], [4.63, 6.13, 18.05], [0.7, 4.27, 18.13], [4.63, 2.99, 19.43], [0.44, 7.31, 19.49], [1.0, 1.2, 19.47], [5.46, 0.89, 19.58], [7.58, 1.32, 19.61], [1.67, 5.49, 19.64], [4.93, 7.53, 19.71], [6.75, 3.45, 19.8], [3.78, 4.94, 19.79], [-1.69, 7.44, 19.88], [0.86, 4.15, 21.16], [4.23, 0.11, 21.27], [3.67, 2.3, 21.26], [6.59, 6.0, 21.43], [1.48, 2.07, 21.49], [4.4, 6.25, 21.5], [2.23, 6.56, 21.54], [8.17, 1.81, 21.62], [-1.32, 4.07, 21.74], [-0.85, 8.34, 21.86], [1.67, 5.02, 23.02], [5.03, 7.53, 23.21], [5.1, 0.71, 23.16], [3.87, 4.89, 23.06], [4.24, 2.79, 23.35], [-1.74, 7.09, 23.28], [6.33, 3.18, 23.17], [1.99, 2.88, 23.45], [-0.42, 5.42, 23.34], [7.17, 1.19, 23.35], [-0.13, 4.9, 39.47], [2.27, 5.06, 39.12], [-0.65, 7.12, 38.69], [4.67, 5.3, 38.86], [2.04, 7.45, 37.88], [1.82, 3.07, 37.38], [2.69, 0.49, 36.5], [-1.75, 6.75, 36.51], [1.77, 5.4, 36.56], [-0.41, 4.75, 35.65], [3.51, 6.29, 35.15], [0.74, 8.08, 34.24], [4.22, 3.7, 34.18], [1.22, 5.77, 33.69], [1.88, 3.4, 33.61], [-1.45, 5.56, 32.71], [4.6, 5.6, 32.2], [0.78, 4.07, 31.34], [2.26, 6.16, 31.35], [-1.21, 7.52, 31.33], [0.97, 8.19, 30.48], [2.92, 2.43, 29.99], [-0.2, 4.89, 29.08], [2.25, 5.02, 29.07], [-0.69, 7.23, 28.52], [4.56, 5.36, 28.42], [2.04, 7.31, 27.55], [1.89, 3.27, 26.99], [2.64, 0.5, 26.18], [-1.68, 6.7, 26.22], [1.89, 5.51, 25.95], [-0.47, 4.64, 25.36], [3.81, 6.34, 24.71], [5.78, 0.72, 39.47], [8.18, 0.87, 39.12], [5.26, 2.94, 38.69], [1.71, 1.12, 38.86], [-0.91, 3.27, 37.88], [4.78, 7.25, 37.38], [5.64, 4.67, 36.5], [4.16, 2.57, 36.51], [7.68, 1.22, 36.56], [5.5, 0.57, 35.65], [0.55, 2.11, 35.15], [6.65, 3.9, 34.24], [-1.69, 7.88, 34.18], [7.14, 1.59, 33.69], [4.83, 7.58, 33.61], [4.46, 1.38, 32.71], [1.65, 1.42, 32.2], [3.74, 8.25, 31.34], [-0.69, 1.98, 31.35], [4.7, 3.34, 31.33], [6.88, 4.01, 30.48], [5.88, 6.61, 29.97], [5.71, 0.65, 29.09], [8.14, 0.87, 29.04], [5.22, 2.98, 28.54], [1.57, 1.26, 28.41], [-0.92, 3.22, 27.54], [4.81, 7.36, 27.01], [5.73, 4.64, 26.24], [4.23, 2.47, 26.25], [7.66, 1.27, 26.11], [5.26, 0.32, 25.34], [0.67, 2.06, 24.82]], "relaxed_positions_A": [[0.83, 4.13, 6.61], [4.18, 0.21, 6.84], [3.72, 2.29, 6.69], [6.44, 5.72, 6.83], [1.49, 2.15, 7.02], [4.46, 6.32, 7.05], [2.37, 6.75, 6.85], [8.2, 1.87, 7.2], [-1.2, 4.03, 7.19], [2.19, 0.01, 7.23], [1.67, 5.17, 8.28], [5.08, 7.59, 8.56], [5.08, 0.77, 8.62], [3.91, 5.05, 8.59], [4.25, 2.89, 8.7], [-1.66, 7.02, 8.61], [6.37, 3.28, 8.86], [2.0, 3.0, 8.89], [-0.44, 5.22, 8.85], [7.23, 1.23, 8.96], [-0.72, 8.26, 10.21], [4.23, 6.41, 10.34], [1.97, 6.21, 10.29], [-0.43, 2.23, 10.49], [-1.47, 4.19, 10.56], [1.47, 8.36, 10.57], [6.36, 6.13, 10.63], [3.94, 2.16, 10.79], [1.69, 1.96, 10.78], [6.63, 0.07, 10.9], [-1.28, 7.18, 12.14], [6.36, 3.13, 12.22], [3.93, 5.41, 12.23], [-0.45, 5.08, 12.3], [1.67, 5.5, 12.38], [7.59, 1.32, 12.38], [1.98, 3.36, 12.46], [0.83, 7.59, 12.54], [0.83, 0.77, 12.55], [4.24, 3.27, 12.62], [3.79, 8.36, 13.87], [7.19, 4.32, 13.95], [-2.25, 6.5, 13.96], [3.66, 1.77, 14.11], [4.43, 6.27, 14.19], [1.48, 2.09, 14.19], [-0.7, 2.41, 14.28], [2.25, 6.04, 14.43], [1.67, 8.22, 14.43], [5.08, 4.18, 14.51], [7.59, 0.91, 15.76], [2.12, 3.41, 15.84], [-0.83, 4.95, 15.85], [0.97, 0.82, 15.92], [-1.67, 7.04, 16.0], [4.24, 2.86, 16.0], [0.45, 7.46, 16.08], [4.94, 7.13, 16.16], [5.46, 1.05, 16.17], [1.28, 5.36, 16.24], [5.21, 4.09, 17.49], [1.28, 2.23, 17.57], [7.9, 2.05, 17.58], [2.51, 6.41, 17.73], [4.43, 0.0, 17.81], [-1.48, 4.18, 17.81], [3.4, 1.95, 17.9], [-1.98, 6.31, 18.05], [4.63, 6.13, 18.05], [0.7, 4.27, 18.13], [4.63, 2.99, 19.4], [0.44, 7.32, 19.47], [0.98, 1.2, 19.45], [5.46, 0.89, 19.55], [7.58, 1.32, 19.59], [1.68, 5.5, 19.61], [4.94, 7.54, 19.69], [6.75, 3.44, 19.78], [3.78, 4.95, 19.77], [-1.69, 7.45, 19.85], [0.87, 4.15, 21.12], [4.22, 0.12, 21.21], [3.65, 2.28, 21.19], [6.59, 5.99, 21.38], [1.48, 2.07, 21.43], [4.39, 6.26, 21.44], [2.23, 6.58, 21.49], [8.18, 1.84, 21.59], [-1.3, 4.07, 21.7], [-0.86, 8.35, 21.81], [1.67, 5.02, 22.93], [5.04, 7.55, 23.13], [5.09, 0.75, 23.08], [3.86, 4.88, 22.96], [4.25, 2.81, 23.24], [-1.74, 7.06, 23.19], [6.33, 3.19, 23.12], [2.02, 2.91, 23.37], [-0.4, 5.43, 23.27], [7.13, 1.2, 23.29], [-0.09, 4.96, 39.42], [2.31, 5.11, 39.07], [-0.6, 7.18, 38.64], [4.71, 5.36, 38.81], [2.08, 7.51, 37.83], [1.86, 3.13, 37.32], [2.73, 0.54, 36.45], [-1.71, 6.81, 36.46], [1.81, 5.46, 36.51], [-0.37, 4.81, 35.6], [3.55, 6.35, 35.09], [0.78, 8.14, 34.18], [4.26, 3.76, 34.13], [1.27, 5.83, 33.63], [1.92, 3.46, 33.56], [-1.4, 5.62, 32.65], [4.65, 5.66, 32.15], [0.83, 4.13, 31.29], [2.3, 6.22, 31.29], [-1.17, 7.58, 31.27], [1.01, 8.25, 30.43], [3.02, 2.46, 29.9], [-0.14, 4.92, 29.0], [2.31, 5.01, 28.99], [-0.61, 7.26, 28.46], [4.63, 5.38, 28.35], [2.1, 7.28, 27.52], [1.88, 3.31, 26.91], [2.62, 0.5, 26.11], [-1.68, 6.7, 26.16], [1.94, 5.56, 25.84], [-0.47, 4.59, 25.31], [3.84, 6.39, 24.6], [5.83, 0.78, 39.42], [8.23, 0.93, 39.07], [5.31, 3.0, 38.64], [1.76, 1.18, 38.81], [-0.87, 3.33, 37.83], [4.82, 7.31, 37.32], [5.68, 4.72, 36.45], [4.2, 2.63, 36.46], [7.72, 1.28, 36.51], [5.54, 0.63, 35.6], [0.6, 2.17, 35.09], [6.69, 3.96, 34.18], [-1.65, 7.94, 34.13], [7.18, 1.65, 33.63], [4.87, 7.64, 33.56], [4.51, 1.44, 32.65], [1.69, 1.48, 32.15], [3.78, 8.31, 31.29], [-0.65, 2.04, 31.29], [4.75, 3.4, 31.27], [6.92, 4.07, 30.43], [5.97, 6.65, 29.88], [5.76, 0.66, 29.01], [8.19, 0.88, 28.95], [5.3, 2.99, 28.46], [1.64, 1.29, 28.35], [-0.88, 3.21, 27.51], [4.8, 7.4, 26.94], [5.7, 4.64, 26.16], [4.21, 2.47, 26.17], [7.73, 1.31, 26.03], [5.21, 0.22, 25.28], [0.7, 2.06, 24.71]], "largest_force_eV_per_A": 0.01}, "notes_on_the_results": {"known_limit": "Against measurements of liquid metals on crystals with a gap, this method's works of separation did worse than predicting no change. They are those of ideal, clean faces, and can be many times the measured ones, above all on diamond, SiC and nitrides. Where our DFT code holds a lanthanide's 4f shell in the core, it uses pslibrary's PAW files with an added f projector. That projector was set by agreement with VASP, so a repeat in VASP isn't wholly independent. "}, "run_times": ["structure search with the learned potential PET-MAD and D3 (166 atoms): 778 s on 16 vCPUs (AMD EPYC).", "r²SCAN+rVV10 potentials and edges of a bulk crystal in our DFT code (40 atoms): 13 s on 16 vCPUs (AMD EPYC).", "HSE06 band edges of a bulk crystal in our DFT code (40 atoms): 102 s on 60 vCPUs (AMD EPYC).", "r²SCAN+rVV10 relaxation of a slab in our DFT code, 7 runs (100 to 166 atoms): 168 to 4,583 s each on 16 vCPUs (AMD EPYC, Intel Xeon).", "r²SCAN+rVV10 single point of a slab in our DFT code, 5 runs (100 to 166 atoms): 233 to 6,871 s each on 16 vCPUs (AMD EPYC, Intel Xeon).", "r²SCAN+rVV10 relaxation of a slab in our DFT code, 2 runs (66 atoms): 111 to 112 s each on 16 vCPUs (AMD EPYC).", "r²SCAN+rVV10 single point of a slab in our DFT code, 2 runs (66 atoms): 117 to 121 s each on 16 vCPUs (AMD EPYC)."]}